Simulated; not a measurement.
{"formula": "Zn4P6N12Te", "space_group": "I-43m", "property": "infrared spectrum", "method": {"name": "r²SCAN, from the harmonic vibrations at Γ and the Born charges", "program": "dft", "known_error": "In our tests of r²SCAN on 200 measured infrared and Raman lines of 41 crystals, half of the frequencies were within 1.6% and nine in ten within 7%, soft ones worst, but no intensity was compared with a measurement."}, "notes": ["By symmetry, the optical modes are 3A1 + 5E, seen in Raman spectra alone; 10T2, seen in both Raman and infrared spectra; and 2A2 + 7T1, seen in neither.", "Only a few kinds of bond are examined in naming a mode's motion, so it may also stretch others.", "The lines are at their harmonic, transverse frequencies. Stability away from Γ wasn't calculated. Intensities are areas, averaged over directions and for a mole of the formula as it's written. A relative one has the largest as 100, and is null where symmetry forbids the line. Only the main shares of the kinetic energy are given.", "The values leave out spin–orbit coupling.", "The remaining notes are on the crystal's structure and ground state.", "The gap in r²SCAN is typically 20 to 30% too narrow, by our tests.", "With spin–orbit coupling a gap in r²SCAN is usually too narrow, so it needn't be nearer the real one than the gap without."], "values": {"infrared_active_lines": 10, "strongest_line_cm-1": 1026, "its_intensity_km_per_mol": 13672, "total_intensity_km_per_mol": 28558, "highest_polar_longitudinal_frequency_cm-1": 1142, "lines": [{"frequency_cm-1": 100, "symmetry": "T2", "relative_intensity": 0, "raman_active": true, "kinetic_energy": "Zn 44%, Te 41%"}, {"frequency_cm-1": 156, "symmetry": "T1", "relative_intensity": null, "raman_active": false, "kinetic_energy": "Zn 84%"}, {"frequency_cm-1": 181, "symmetry": "A1", "relative_intensity": null, "raman_active": true, "kinetic_energy": "Zn 98%"}, {"frequency_cm-1": 182, "symmetry": "E", "relative_intensity": null, "raman_active": true, "kinetic_energy": "Zn 98%"}, {"frequency_cm-1": 187, "symmetry": "T2", "relative_intensity": 3, "raman_active": true, "kinetic_energy": "Zn 58%, Te 39%"}, {"frequency_cm-1": 202, "symmetry": "T2", "relative_intensity": 3, "raman_active": true, "kinetic_energy": "Zn 45%, N 34%, P 20%"}, {"frequency_cm-1": 268, "symmetry": "T1", "relative_intensity": null, "raman_active": false, "kinetic_energy": "N 57%, P 36%"}, {"frequency_cm-1": 286, "symmetry": "T2", "relative_intensity": 1, "raman_active": true, "kinetic_energy": "N 74%"}, {"frequency_cm-1": 289, "symmetry": "A2", "relative_intensity": null, "raman_active": false, "kinetic_energy": "P 78%, N 22%"}, {"frequency_cm-1": 381, "symmetry": "T1", "relative_intensity": null, "raman_active": false, "kinetic_energy": "N 58%, P 37%"}, {"frequency_cm-1": 397, "symmetry": "E", "relative_intensity": null, "raman_active": true, "kinetic_energy": "N 79%, P 20%"}, {"frequency_cm-1": 404, "symmetry": "A1", "relative_intensity": null, "raman_active": true, "kinetic_energy": "N 99%"}, {"frequency_cm-1": 436, "symmetry": "T2", "relative_intensity": 5, "raman_active": true, "kinetic_energy": "N 86%"}, {"frequency_cm-1": 509, "symmetry": "T1", "relative_intensity": null, "raman_active": false, "kinetic_energy": "P 61%, N 36%"}, {"frequency_cm-1": 555, "symmetry": "T2", "relative_intensity": 22, "raman_active": true, "kinetic_energy": "P 50%, N 49%"}, {"frequency_cm-1": 589, "symmetry": "T2", "relative_intensity": 13, "raman_active": true, "kinetic_energy": "P 51%, N 47%"}, {"frequency_cm-1": 661, "symmetry": "E", "relative_intensity": null, "raman_active": true, "kinetic_energy": "P 56%, N 43%"}, {"frequency_cm-1": 717, "symmetry": "A1", "relative_intensity": null, "raman_active": true, "kinetic_energy": "N 99%"}, {"frequency_cm-1": 726, "symmetry": "T1", "relative_intensity": null, "raman_active": false, "kinetic_energy": "N 73%, P 27%"}, {"frequency_cm-1": 750, "symmetry": "E", "relative_intensity": null, "raman_active": true, "kinetic_energy": "N 87%"}, {"frequency_cm-1": 838, "symmetry": "T2", "relative_intensity": 42, "raman_active": true, "kinetic_energy": "P 57%, N 43%", "motion": "stretches P–N"}, {"frequency_cm-1": 884, "symmetry": "T2", "relative_intensity": 19, "raman_active": true, "kinetic_energy": "N 52%, P 48%", "motion": "stretches P–N"}, {"frequency_cm-1": 972, "symmetry": "A2", "relative_intensity": null, "raman_active": false, "kinetic_energy": "N 78%, P 22%", "motion": "stretches P–N"}, {"frequency_cm-1": 1026, "symmetry": "T2", "relative_intensity": 100, "raman_active": true, "kinetic_energy": "N 83%, P 17%", "motion": "stretches P–N"}, {"frequency_cm-1": 1041, "symmetry": "T1", "relative_intensity": null, "raman_active": false, "kinetic_energy": "N 84%, P 16%", "motion": "stretches P–N"}, {"frequency_cm-1": 1123, "symmetry": "E", "relative_intensity": null, "raman_active": true, "kinetic_energy": "N 89%", "motion": "stretches P–N"}, {"frequency_cm-1": 1144, "symmetry": "T1", "relative_intensity": null, "raman_active": false, "kinetic_energy": "N 84%, P 15%", "motion": "stretches P–N"}]}, "structure": {"cell": {"a": 8.3}, "sites": [["Zn", "8c", 0.1804, 0.1804, 0.1804], ["P", "12d", 0.25, 0.5, 0], ["N", "24g", 0.1423, 0.1423, 0.4172], ["Te", "2a", 0, 0, 0]], "relaxed_in": "r²SCAN", "starting_structure": "a guess, made by putting other elements into another crystal's structure, and relaxing or resizing it with learned potentials"}, "ground_state": {"method": "r²SCAN", "program": "dft", "energy_above_hull_meV_per_atom": 0, "magnetic_order": "none"}, "notes_on_the_results": {"notes": ["The Born charges, as means over directions and each element's atoms, are 2.09 for Zn, 3.97 for P, −2.60 for N and −1.03 for Te. A line's dipole needn't follow from the mean Born charges, since their principal values run from −3.71 to −1.60 for N. A flat surface's strongest phonon polariton, at which the permittivity is −1, lies at 1117 cm⁻¹."]}, "run_times": {"this_property": ["r²SCAN DFPT Γ-point phonons, permittivity and Born charges with their ground state (23 atoms, 32 k-points, further k-points of its own for the field's response): 34 s on 16 vCPUs (AMD EPYC)."]}}